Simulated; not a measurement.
{"formula": "Cu6GeTaS8", "space_group": "P6_3mc", "property": "orbital make-up of the electronic states", "method": {"name": "r²SCAN, with Löwdin's projections of the states", "program": "our DFT code", "known_error": "In our tests on 61 crystals, our DFT code and VASP agreed within 0.05 eV on a centre and 1 point on a share nine times in ten, but another choice of orbitals often changes a share by 10 to 60% of itself, and typically moves a centre by 0.1 eV, or by 0.3 for an early metal's d and 0.7 for a metal's p."}, "notes": ["Our DFT code projects the states on free atoms' orbitals, made orthogonal by Löwdin's method, and our own script averages over energy, so counts and shares are approximate.", "A shell's centre is the mean energy of the middle 80% of its filled states, over all its element's atoms, and its marks are the means around their 10% and 90% points. Its count includes its share of the bonds, so a formally empty shell has one too.", "Energies are from the Fermi level, and states are counted down to −12 eV, or −17 for Ge 4s, Ge 4p, Ta 5d and S 3p. A shell may have gaps between its marks, so its centre is a mean and needn't be a level. Weight in a distant band can pull a mark far out, and the centre too.", "Densities of states are of both spins, and are converged to about 5%, except beside narrow peaks and in dips. Those at the Fermi level are averaged over about 0.1 eV, so beside a steep edge they take in its tail.", "The rest of the states lies in shells that aren't named, such as most elements' outer s, or in no orbital, as between the atoms. Most metals' empty p shells aren't projected on, so their neighbours' counts and shares take in part of that weight.", "These states are calculated without spin–orbit coupling, which would split Ta 5d."], "values": {"filled_shells": {"Cu 3d": {"electrons_per_atom": 9.7, "centre_eV": -2.12, "lower_mark_eV": -4.0, "upper_mark_eV": -0.8}, "Ge 4s": {"electrons_per_atom": 1.3, "centre_eV": -10.34, "lower_mark_eV": -14.9, "upper_mark_eV": -5.3}, "Ge 4p": {"electrons_per_atom": 2.1, "centre_eV": null, "lower_mark_eV": null, "upper_mark_eV": -2.0}, "Ta 5d": {"electrons_per_atom": 4.0, "centre_eV": null, "lower_mark_eV": null, "upper_mark_eV": -1.1}, "S 3p": {"electrons_per_atom": 4.7, "centre_eV": -3.75, "lower_mark_eV": -5.7, "upper_mark_eV": -0.7}}, "states_at_the_fermi_level_per_eV_per_atom": 0.42, "mean_states_per_eV_per_atom_in_ranges_from_the_fermi_level": {"−1.5 to 0 eV": 0.98, "−0.3 to 0 eV": 0.71, "0 to 0.3 eV": 0.21, "0 to 1.5 eV": 0.043}, "shares_at_the_fermi_level_percent": {"S 3p": 48, "Cu 3d": 47, "Ta 5d": 2, "the rest": 3}, "states_at_the_fermi_level_per_eV_per_atom_of_its_element": {"Cu 3d": 0.53, "Ge 4s": 0.004, "Ge 4p": 0.032, "Ta 5d": 0.14, "S 3p": 0.4}}, "structure": {"cell": {"a": 7.51, "c": 12.418}, "sites": [["Cu", "6c", 0.1595, 0.8405, 0], ["Cu", "6c", 0.495, 0.505, 0.2455], ["Ge", "2a", 0, 0, 0.2465], ["Ta", "2b", "1/3", "2/3", 0.8741], ["S", "2a", 0, 0, 0.4282], ["S", "2b", "1/3", "2/3", 0.6885], ["S", "6c", 0.1645, 0.8355, 0.1827], ["S", "6c", 0.5004, 0.4996, 0.9353]], "relaxed_in": "r²SCAN", "starting_structure": "a guess, made by putting other elements into another crystal's structure, and relaxing or resizing it with learned potentials"}, "ground_state": {"method": "r²SCAN", "program": "our DFT code", "energy_above_hull_meV_per_atom": 21, "magnetic_order": "none"}, "notes_on_the_results": {"notes": ["Part of Ge 4p lies far down, among the s bands, which pull its lower mark down to −13.7 eV, and can pull its centre too, which comes out at −6.79 eV, so neither is given as a value.", "Part of Ta 5d lies far down, among the s bands, which pull its lower mark down to −9.6 eV, and can pull its centre too, which comes out at −3.83 eV, so neither is given as a value.", "Within 1.5 eV of the Fermi level the density of states, per eV and atom and averaged over about 0.1 eV, is highest (1.66) at −1.40 eV. It stays above half of that from −2.58 to −0.78 eV, which reaches beyond those 1.5 eV. Unaveraged, it is under 0.002, as in a gap or a very light band, from about +0.28 to +1.28 eV.", "The remaining notes are on the crystal's structure and ground state.", "The ground state's Fermi level lies about 0.3 eV below a gap of about 1.0 eV, with 2 holes between them for every 32 atoms."]}, "run_times": {"this_property": ["Our DFT code, r²SCAN single point with density of states (32 atoms, 108 k-points, 600-point k-mesh for the density of states): 3.4 min on 16 vCPUs (Intel Xeon)."]}}